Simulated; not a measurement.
{"material": "Pmc2₁ AlInN₂(100) [wurtzite (11-20)] on I-42d CuBSe₂(101)", "family": "junctions of semiconductors and insulators", "design": {"substrate": "CuBSe2", "film": "AlInN2", "fit": 1}, "method": "One abrupt interface between two stoichiometric slabs in vacuum, at 0 K, with the film strained to the substrate. Indices are on the axes of each space group's standard setting. Each crystal was relaxed beforehand in r²SCAN+rVV10 in VASP. The learned potential PET-MAD ranked its faces and endings, and with D3 chose the arrangement, and but for magnetic metals and some other magnets set the film's thinning and inner displacements and each slab's far face, which DFT holds as they are. r²SCAN+rVV10 in our DFT code (PAW, 480 eV, dipole correction) relaxed up to 6 Å on each side of the interface, and the same atoms of each slab alone, for up to three pairs of endings. The values are those of the pair with the highest work of separation less the cost of its two cuts, which is the potential's less what the bare slabs gain in DFT. Band edges are those of the unstrained bulk crystals in HSE06, plus any spin–orbit shift from r²SCAN in VASP, lined up by the atoms' potentials in each slab's middle, and followed to the interface along any field there.", "check_against_measurements": {"summary": "The valence offsets were compared with published measurements on 103 pairs, whatever face was measured, and the conduction offsets on 40, many of them derived from measured gaps. They were 0.91 and 0.93 eV off (root mean square). Half of the valence offsets were within 0.38 eV, but 19 missed by over 1 eV, and the worst by 3.9 eV. Sorted afterwards, those with a face that is said to be made neutral by a partly filled plane, or with a warning of a field, did no better than predicting no change, and those with a gap of over 6 eV were about 1.2 eV off. The work and the dipole are unchecked. About a fifth of the library was added after this comparison: most of its magnets, ordered alloys and semimetals, every crystal of over 24 atoms, and those with Pr, Nd or a noble gas.", "properties": {"valence offset": {"bar": "missed, with a mean error in a change of 0.92 eV, against a bar of 0.35 and 1.76 for predicting no change", "least_change_taken_as_resolved": "0.95 eV"}, "conduction offset": {"bar": "missed, with a mean error in a change of 0.70 eV, against a bar of 0.35 and 1.42 for predicting no change", "least_change_taken_as_resolved": "0.95 eV"}}}, "known_limit": "Our DFT code often warns that a k-mesh, which is shifted off Γ, lacks the crystal's symmetry. For 107 bulk crystals with that warning, the HSE06 gaps were within 0.1 eV of VASP's. Its effect on the slabs is untested.", "warnings": ["Under this face, AlInN₂'s ordered cell has planes with unlike shares of In and Al, where a random alloy's are alike. So its bare levels and the values belong to this ordering and ending, and needn't be the alloy's.", "AlInN₂ is a small ordered cell, which stands for a crystal whose mixed atoms are usually disordered. Its gap and band edges may differ from a random one's by a few tenths of an eV.", "Nothing tests how far the two crystals would react in time, or whether this interface could be grown. Other faces, endings or oxygen contents can give very different values."], "caution": "Some of these results are doubtful; see the notes after them.", "substrate": {"formula": "CuBSe2", "space_group": "I-42d", "lattice_lengths_A": [5.273, 5.273, 9.643], "face": "(101)", "cells_in_the_ending": 1, "outer_planes_before_relaxing": "Cu, Se at 0.6 Å, Cu at 1.2 Å, Se at 1.9 Å", "on_the_relaxed_bare_face": "each element's outermost atom lies at a depth of 0.0 Å for Se, 0.3 Å for Cu and 1.9 Å for B", "hse06_gap_eV": 2.34, "r2scan_rvv10_gap_without_spin_orbit_coupling_eV": 1.66, "spin_orbit_coupling_included": true, "bare_ionisation_energy_eV": 5.24, "bare_electron_affinity_eV": 2.9}, "film": {"formula": "AlInN2", "space_group": "Pmc2_1", "lattice_lengths_A": [3.288, 5.762, 5.368], "face": "(100)", "cells_in_the_ending": 1, "outer_planes_before_relaxing": "In₂N₂, Al₂N₂ at 1.6 Å", "on_the_relaxed_bare_face": "each element's outermost atom lies at a depth of 0.0 Å for In, 0.0 Å for N and 1.6 Å for Al", "note": "The lattice lengths are the unstrained crystal's, and the bare levels the strained film's.", "hse06_gap_eV": 2.51, "r2scan_rvv10_gap_without_spin_orbit_coupling_eV": 1.75, "spin_orbit_coupling_included": true, "bare_ionisation_energy_eV": 5.48, "bare_electron_affinity_eV": 2.97}, "fit": "2 cells of AlInN₂(100) on 2 of CuBSe₂(101), with [001] along [010], in 58.0 Å² and 160 atoms; the film is strained by −1.8% and −4.6% in the plane and +2.8% along its normal", "values": {"valence_offset_eV": -0.66, "conduction_offset_eV": -0.49, "work_of_separation_J_per_m2": 1.37, "shortest_distance_across_A": 1.85, "interface_dipole_eV": -0.42, "alignment": "staggered (type II), with the lower conduction edge in AlInN₂ and the higher valence edge in CuBSe₂"}, "standard_errors": {}, "definitions": {"valence_offset_eV": "The film's valence edge less the substrate's.", "conduction_offset_eV": "The film's conduction edge less the substrate's.", "work_of_separation_J_per_m2": "The energy to part the interface into two relaxed slabs, with the film still strained.", "shortest_distance_across_A": "The shortest distance between an atom of the substrate and one of the film.", "interface_dipole_eV": "How far joining raises the film's levels against the substrate's, from where a common vacuum level puts them."}, "search": ["the learned potential PET-MAD, with D3's dispersion, relaxed 64 placings of 4 pairs of endings, and has a work of separation of 1.27 J/m² for this one", "CuBSe₂ ends, before relaxing and in one cell of its face, in Cu, Se at 0.6 Å, Cu at 1.2 Å, Se at 1.9 Å", "AlInN₂ ends, before relaxing and in one cell of its face, in In₂N₂, Al₂N₂ at 1.6 Å", "AlInN₂'s indices are on its ordered cell's axes, and its (100) is the (11-20) face of its parent wurtzite"], "other_endings": ["in the same DFT with AlInN₂ ending in Al₂N₂, In₂N₂ at 1.6 Å, which ranks 0.05 J/m² behind: valence offset −1.80 eV, conduction offset −1.63 eV, dipole −0.23 eV and work of separation 1.32 J/m², with a bare ionisation energy of 6.81 eV for AlInN₂ and N–Cu nearest across (its joined cell's furthest atom, of Cu, moved 1.03 Å; less sure, for charge in r²SCAN's own bands)", "in the same DFT with CuBSe₂ ending in Se, B at 0.4 Å, Se at 0.9 Å, B at 1.5 Å and AlInN₂ ending in Al₂N₂, In₂N₂ at 1.6 Å, which ranks 0.48 J/m² behind: valence offset −0.96 eV, conduction offset −0.79 eV, dipole +0.10 eV and work of separation 0.89 J/m², with a bare ionisation energy of 5.74 eV for CuBSe₂, a bare ionisation energy of 6.81 eV for AlInN₂ and N–B nearest across (its joined cell's furthest atom, of B, moved 1.05 Å)"], "bonding": "shortest distance across 1.85 Å (N–Cu, the film's atom first); contacts within 1.17 times their covalent radii and 0.7 Å of both atoms' shortest: N–Cu 5.2 per nm² at 1.85–1.96 Å, In–Se 3.5 per nm² at 2.79–2.99 Å, In–Cu 1.7 per nm² at 2.86 Å", "structure": {"cell_A": [[5.273, 0.0, 0.0], [0.0, 10.991, 0.0], [0.0, 0.0, 51.2]], "symbols": "Se B Se B Se Cu Se Cu Se B Se B Se Cu Se Cu Se B Se B Se Cu Se Cu Se B Se B Se Cu Se Cu Se B Se B Se Cu Se Cu Se B Se B Se Cu Se Cu Se B Se B Se Cu Se Cu Se B Se B Se Cu Se Cu Al Al N N In In N N Al Al N N In In N N Al Al N N In In N N Al Al N N In In N N Al Al N N In In N N Al Al N N In In N N Al Al N N In In N N Al Al N N In In N N Al Al N N In In N N Al Al N N In In N N Al Al N N In In N N Al Al N N In In N N", "substrate_atoms": 64, "positions_from_the_learned_potential_A": [[3.92, 0.52, 6.72], [2.93, 1.99, 7.61], [3.73, 3.81, 7.42], [5.27, 10.91, 8.14], [1.24, 1.63, 8.54], [5.22, 3.47, 9.27], [1.57, 5.07, 9.9], [2.64, 1.29, 10.43], [3.95, 3.1, 11.24], [2.63, 4.66, 11.62], [1.08, 0.86, 12.19], [5.27, 2.55, 12.77], [1.32, 4.12, 13.13], [2.64, 0.44, 13.92], [4.2, 2.13, 14.5], [2.64, 3.82, 15.08], [1.32, 0.13, 15.87], [5.27, 1.7, 16.24], [1.08, 3.39, 16.81], [5.27, 5.08, 17.39], [3.96, 1.16, 17.76], [2.64, 2.97, 18.55], [4.2, 4.67, 19.17], [5.24, 0.8, 19.71], [1.27, 2.64, 20.42], [5.27, 4.21, 20.93], [3.68, 0.37, 21.41], [2.58, 2.09, 21.9], [3.83, 3.68, 22.36], [0.17, 0.11, 22.92], [1.71, 1.7, 23.66], [5.03, 3.01, 24.23], [1.28, 6.02, 6.72], [0.29, 7.49, 7.61], [1.09, 9.31, 7.42], [2.63, 5.41, 8.14], [3.87, 7.13, 8.54], [2.58, 8.97, 9.27], [4.2, 10.56, 9.9], [0.0, 6.79, 10.43], [1.32, 8.59, 11.24], [5.27, 10.15, 11.62], [3.71, 6.36, 12.19], [2.64, 8.05, 12.77], [3.96, 9.62, 13.13], [5.27, 5.93, 13.92], [1.56, 7.62, 14.5], [5.27, 9.31, 15.08], [3.96, 5.62, 15.87], [2.64, 7.2, 16.24], [3.71, 8.89, 16.81], [2.64, 10.58, 17.39], [1.32, 6.65, 17.76], [5.27, 8.46, 18.55], [1.55, 10.15, 19.12], [2.5, 6.25, 19.8], [3.89, 8.1, 20.36], [2.62, 9.67, 20.84], [1.05, 5.86, 21.66], [5.14, 7.64, 21.9], [1.29, 9.1, 22.37], [2.19, 5.71, 24.04], [4.03, 7.3, 23.57], [0.69, 7.69, 24.71], [2.57, 0.87, 44.15], [5.2, 2.26, 44.15], [0.83, 0.75, 44.48], [3.46, 2.38, 44.48], [0.03, 10.76, 42.79], [2.67, 3.36, 42.78], [3.15, 10.89, 42.67], [0.51, 3.23, 42.67], [2.63, 0.68, 41.0], [5.26, 2.45, 41.0], [0.77, 0.76, 41.04], [3.4, 2.36, 41.04], [5.27, 10.79, 39.34], [2.63, 3.32, 39.34], [3.12, 10.88, 39.34], [0.48, 3.24, 39.34], [2.64, 0.66, 37.64], [5.27, 2.47, 37.65], [0.78, 0.78, 37.65], [3.42, 2.35, 37.65], [5.27, 10.79, 35.96], [2.63, 3.32, 35.96], [3.12, 10.88, 35.96], [0.48, 3.24, 35.95], [2.64, 0.66, 34.26], [5.27, 2.47, 34.26], [0.78, 0.78, 34.26], [3.42, 2.35, 34.26], [5.27, 10.79, 32.57], [2.63, 3.32, 32.57], [3.12, 10.88, 32.57], [0.48, 3.24, 32.57], [2.64, 0.66, 30.88], [5.27, 2.47, 30.88], [0.78, 0.78, 30.88], [3.42, 2.35, 30.88], [0.04, 10.8, 29.16], [2.63, 3.34, 29.2], [3.16, 10.87, 29.22], [0.48, 3.26, 29.23], [2.71, 0.65, 27.54], [5.27, 2.5, 27.57], [0.85, 0.86, 27.49], [3.42, 2.36, 27.52], [0.11, 10.89, 25.77], [2.6, 3.23, 25.8], [3.31, 10.9, 25.93], [0.44, 3.34, 25.98], [2.57, 6.36, 44.15], [5.2, 7.76, 44.15], [0.83, 6.25, 44.48], [3.46, 7.87, 44.48], [0.03, 5.27, 42.79], [2.67, 8.85, 42.78], [3.15, 5.4, 42.67], [0.51, 8.72, 42.67], [2.63, 6.17, 41.0], [5.26, 7.94, 41.0], [0.77, 6.26, 41.04], [3.4, 7.86, 41.04], [5.27, 5.3, 39.34], [2.63, 8.82, 39.34], [3.12, 5.38, 39.34], [0.48, 8.73, 39.34], [2.64, 6.16, 37.64], [5.27, 7.96, 37.65], [0.78, 6.27, 37.65], [3.42, 7.84, 37.65], [5.27, 5.3, 35.96], [2.63, 8.82, 35.96], [3.12, 5.38, 35.96], [0.48, 8.73, 35.95], [2.64, 6.16, 34.26], [5.27, 7.96, 34.26], [0.78, 6.27, 34.26], [3.42, 7.84, 34.26], [5.27, 5.3, 32.57], [2.63, 8.82, 32.57], [3.12, 5.38, 32.57], [0.48, 8.73, 32.57], [2.64, 6.16, 30.88], [5.27, 7.96, 30.88], [0.78, 6.27, 30.88], [3.42, 7.84, 30.88], [5.26, 5.31, 29.18], [2.68, 8.8, 29.15], [3.11, 5.41, 29.18], [0.52, 8.74, 29.24], [2.62, 6.14, 27.47], [0.08, 7.99, 27.58], [0.77, 6.28, 27.47], [3.5, 7.79, 27.44], [5.19, 5.39, 25.73], [2.89, 8.9, 25.75], [3.01, 5.32, 25.78], [0.78, 8.92, 26.12]], "relaxed_positions_A": [[3.92, 0.52, 6.72], [2.93, 1.99, 7.61], [3.73, 3.81, 7.42], [5.27, 10.91, 8.14], [1.24, 1.63, 8.54], [5.22, 3.47, 9.27], [1.57, 5.07, 9.9], [2.64, 1.29, 10.43], [3.95, 3.1, 11.24], [2.63, 4.66, 11.62], [1.08, 0.86, 12.19], [5.27, 2.55, 12.77], [1.32, 4.12, 13.13], [2.64, 0.44, 13.92], [4.2, 2.13, 14.5], [2.64, 3.82, 15.08], [1.32, 0.13, 15.87], [5.27, 1.7, 16.24], [1.08, 3.39, 16.81], [5.27, 5.08, 17.39], [3.96, 1.16, 17.76], [2.64, 2.97, 18.55], [4.21, 4.66, 19.16], [5.22, 0.79, 19.72], [1.27, 2.61, 20.42], [5.27, 4.17, 20.92], [3.68, 0.33, 21.43], [2.58, 2.05, 21.9], [3.83, 3.66, 22.36], [0.16, 0.07, 22.94], [1.7, 1.68, 23.68], [5.03, 3.02, 24.26], [1.28, 6.02, 6.72], [0.29, 7.49, 7.61], [1.09, 9.31, 7.42], [2.63, 5.41, 8.14], [3.87, 7.13, 8.54], [2.58, 8.97, 9.27], [4.2, 10.56, 9.9], [0.0, 6.79, 10.43], [1.32, 8.59, 11.24], [5.27, 10.15, 11.62], [3.71, 6.36, 12.19], [2.64, 8.05, 12.77], [3.96, 9.62, 13.13], [5.27, 5.93, 13.92], [1.56, 7.62, 14.5], [5.27, 9.31, 15.08], [3.96, 5.62, 15.87], [2.64, 7.2, 16.24], [3.71, 8.89, 16.81], [2.64, 10.58, 17.39], [1.32, 6.65, 17.76], [5.27, 8.46, 18.55], [1.54, 10.14, 19.11], [2.49, 6.22, 19.8], [3.88, 8.07, 20.34], [2.61, 9.64, 20.82], [1.05, 5.83, 21.66], [5.13, 7.6, 21.87], [1.28, 9.06, 22.34], [2.14, 5.77, 24.16], [3.97, 7.28, 23.52], [0.47, 7.78, 24.8], [2.57, 0.89, 44.21], [5.21, 2.28, 44.21], [0.83, 0.77, 44.54], [3.47, 2.4, 44.54], [0.03, 10.78, 42.85], [2.67, 3.38, 42.85], [3.16, 10.91, 42.73], [0.52, 3.25, 42.73], [2.63, 0.7, 41.06], [5.27, 2.47, 41.06], [0.77, 0.78, 41.1], [3.41, 2.38, 41.1], [5.27, 10.81, 39.4], [2.63, 3.34, 39.4], [3.12, 10.9, 39.4], [0.48, 3.26, 39.4], [2.64, 0.68, 37.71], [5.27, 2.49, 37.71], [0.78, 0.8, 37.71], [3.42, 2.37, 37.71], [5.27, 10.81, 36.02], [2.63, 3.34, 36.02], [3.12, 10.9, 36.02], [0.48, 3.26, 36.02], [2.64, 0.68, 34.33], [5.27, 2.49, 34.33], [0.78, 0.8, 34.33], [3.42, 2.37, 34.33], [5.27, 10.81, 32.64], [2.63, 3.34, 32.64], [3.12, 10.9, 32.64], [0.48, 3.26, 32.64], [2.64, 0.68, 30.95], [5.27, 2.49, 30.95], [0.78, 0.8, 30.95], [3.42, 2.37, 30.95], [0.04, 10.84, 29.21], [2.63, 3.34, 29.25], [3.16, 10.9, 29.28], [0.48, 3.27, 29.29], [2.72, 0.67, 27.58], [5.27, 2.53, 27.61], [0.86, 0.88, 27.54], [3.43, 2.38, 27.55], [0.13, 10.94, 25.8], [2.62, 3.24, 25.8], [3.34, 10.88, 26.0], [0.46, 3.36, 26.01], [2.57, 6.38, 44.21], [5.21, 7.78, 44.21], [0.83, 6.27, 44.54], [3.47, 7.89, 44.54], [0.03, 5.29, 42.85], [2.67, 8.87, 42.85], [3.16, 5.42, 42.73], [0.52, 8.74, 42.73], [2.63, 6.19, 41.06], [5.27, 7.96, 41.06], [0.77, 6.28, 41.1], [3.41, 7.88, 41.1], [5.27, 5.32, 39.4], [2.63, 8.84, 39.4], [3.12, 5.4, 39.4], [0.48, 8.75, 39.4], [2.64, 6.18, 37.71], [5.27, 7.98, 37.71], [0.78, 6.29, 37.71], [3.42, 7.86, 37.71], [5.27, 5.32, 36.02], [2.63, 8.84, 36.02], [3.12, 5.4, 36.02], [0.48, 8.75, 36.02], [2.64, 6.18, 34.33], [5.27, 7.98, 34.33], [0.78, 6.29, 34.33], [3.42, 7.86, 34.33], [5.27, 5.32, 32.64], [2.63, 8.84, 32.64], [3.12, 5.4, 32.64], [0.48, 8.75, 32.64], [2.64, 6.18, 30.95], [5.27, 7.98, 30.95], [0.78, 6.29, 30.95], [3.42, 7.86, 30.95], [5.26, 5.33, 29.24], [2.68, 8.82, 29.21], [3.11, 5.42, 29.25], [0.52, 8.76, 29.31], [2.62, 6.16, 27.54], [0.08, 8.01, 27.65], [0.77, 6.3, 27.54], [3.5, 7.8, 27.51], [5.2, 5.41, 25.79], [2.89, 8.89, 25.79], [3.03, 5.34, 25.86], [0.8, 8.96, 26.19]], "largest_force_eV_per_A": 0.062}, "notes_on_the_results": {"warnings": ["The joined cell has rearranged, moving an atom of Cu in CuBSe₂ by 2.5 Å, and another search could end elsewhere."]}, "run_times": ["structure search with the learned potential PET-MAD and D3 (160 atoms): 546 s on 16 vCPUs (AMD EPYC).", "r²SCAN+rVV10 potentials and edges of a bulk crystal in our DFT code, 2 runs (8 atoms): 5 to 9 s each on 16 vCPUs (AMD EPYC).", "HSE06 band edges of a bulk crystal in our DFT code, 2 runs (8 atoms): 9 to 15 s each on 16 vCPUs (AMD EPYC).", "r²SCAN+rVV10 relaxation of a slab in our DFT code, 7 runs (64 to 160 atoms): 60 to 934 s each on 16 vCPUs (AMD EPYC, Intel Xeon).", "r²SCAN+rVV10 single point of a slab in our DFT code, 7 runs (64 to 160 atoms): 34 to 236 s each on 16 vCPUs (AMD EPYC, Intel Xeon)."]}